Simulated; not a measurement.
{"material": "P6₃/mmc Hf₂S(10-10) on Fm-3m LaAs(100)", "family": "metals on semiconductors and insulators", "design": {"substrate": "LaAs", "film": "Hf2S", "fit": 1}, "method": "Our DFT code. r²SCAN+rVV10 with PAW at 480 eV and a dipole correction, on two stoichiometric slabs that meet at one interface, in vacuum. A metal's slab is about 12 Å thick, and another's about 18 to 22 Å, or less in the densest crystals. The learned potential PET-MAD, with D3, thins the strained film, relaxes each slab's far face, and searches the placings of a few stored endings. It moves a magnetic metal, and some other magnets, only as a whole, and those thin as a usual metal does. For up to three pairs of endings, DFT then relaxes up to 6 Å on each side of the interface, with the rest of the film rigid, and the same atoms of each slab alone. The values are those of the pair with the highest work of separation less the cost of its two cuts, which is the potential's less what the bare slabs gain in DFT. Band edges are the unstrained bulk crystals' in HSE06, plus spin–orbit shifts from r²SCAN in VASP where an element is as heavy as Cu (in a magnet, only with Se, Br, Te or I). They are lined up by the atoms' potentials in each slab's middle, and followed to the interface along any field there. Where a metal's carriers enter r²SCAN's own bands, they are read just behind the relaxed atoms. The crystals were relaxed once beforehand in VASP's r²SCAN+rVV10, and PET-MAD ranked their faces.", "check_against_measurements": {"summary": "The barriers were compared with published measurements on 249 pairs, whatever face was measured and with a pair's two barriers related by its measured gap, and were 0.45 eV off for electrons and 0.53 for holes (root mean square), with the largest misses on wide gaps. Their differences between two substrates under one metal beat predicting none, though for electrons only narrowly without the gaps of over 5 eV, but those between two metals on one substrate didn't: they were 0.44 eV off against 0.38, though 70% of those measured at 0.2 eV or more had the right sign. The works were compared with those of 62 pairs, mostly from liquid drops on ceramics or glass and then raised by 28% (the median by which the solid metals' calculated surface energies exceed their liquids' measured surface tensions), and were 0.76 J/m² too high on average, most of all on nitrides, SiC and diamond, and their differences were worse than predicting none (1.04 against 0.54 J/m²). The dipole is unchecked. Where two metals' barriers were calculated to differ by 0.65 eV or more, the measured difference was typically a third of that, so a ranking of metals is the calculation's, and may not hold in real contacts. The 25 electron barriers that were calculated at 0.6 eV or less, with 1.5 eV or more for holes, were 0.5 eV too low on average. About a fifth of the library was added after this comparison: most of its magnets, ordered alloys and semimetals, every crystal of over 24 atoms, and those with Pr, Nd or a noble gas. Eleven electron barriers with those metals, seven of them Cr's, were then 0.77 eV off, or 0.43 without Cr on BN, which was 2.2 eV too low. Three more were stopped unfinished.", "properties": {"electron barrier": {"bar": "missed, with an error in a change of substrate of 0.63 eV, against a bar of 0.40 and 1.31 for predicting no change", "least_change_taken_as_resolved": "0.65 eV"}, "hole barrier": {"bar": "missed, with an error in a change of substrate of 0.80 eV, against a bar of 0.40 and 1.71 for predicting no change", "least_change_taken_as_resolved": "0.8 eV"}}, "failed": {"a barrier's change between two metals on one substrate": "an error of 0.44 eV, against a bar of 0.40 and 0.38 for predicting no change", "work of separation": "an error in a change of 1.04 J/m², against a bar of 0.45 and 0.54 for predicting no change"}}, "known_limit": "Against measurements of liquid metals on crystals with a gap, this method's works of separation did worse than predicting no change. They are those of ideal, clean faces, and can be many times the measured ones, above all on diamond, SiC and nitrides. Our DFT code often warns that a k-mesh, which is shifted off Γ, lacks the crystal's symmetry. For 107 bulk crystals with that warning, the HSE06 gaps were within 0.1 eV of VASP's. Its effect on the slabs is untested.", "no_result": "LaAs has no gap in HSE06 with spin–orbit coupling.", "run_times": ["structure search with the learned potential PET-MAD and D3 (168 atoms): 141 s on 16 vCPUs (Intel Xeon).", "r²SCAN+rVV10 potentials and edges of a bulk crystal in our DFT code (2 atoms): 5 s on 16 vCPUs (AMD EPYC).", "HSE06 band edges of a bulk crystal in our DFT code (2 atoms): 5 s on 16 vCPUs (AMD EPYC)."]}